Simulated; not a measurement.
{"series": "Wet etching by H₂O₂ with HCl, as an oxidant, with 3 further water molecules: Ge–SiH₃, with H or SiH₃ on the centre", "what_changes": "the number of SiH₃ groups on the centre", "about": "These values are gathered from the members' own records, and the series may have further members that aren't given here. A pair of members is compared in the methods that have both. The methods disagree on it if two put it in opposite orders, each by more than any stated margin, and it's otherwise too close to tell if one is within that margin. Signs are counted likewise. A percentage is null where the mean size is within the margin. Agreement between methods doesn't show that they're right.", "quantities": [{"quantity": "the free-energy barrier at 25 °C, in kJ/mol, as the largest rise from the separate reactants, their complex or an intermediate", "methods_and_checks": ["Each cluster is a free molecule, whose name gives the bond that breaks after a dash, or as atoms 1 and 2 of its SMILES, and one step's rate isn't a film's etch rate. The functionals' values are def2-TZVPD single points by PySCF 2.15.1, in SMD water unless another continuum is named, on B3LYP-D4's structures, which a learned potential proposed, and with B3LYP-D4's vibrations. Any CCSD(T) is Psi4 1.11's DLPNO, with MP2's correction to the basis limit and ωB97M-V's solvation. The separate reactants are the cluster alone, and the etchant with its waters, each at 1 mol/L but for water, which is pure. Every method's barrier is along the path whose top is the lowest found by ωB97M-V, though it may start from a minimum beside that path, and every method's highest free energy is on that same path, which needn't be the lowest by the other methods. These calculations missed their check against measurements. ωB97M-V's barriers are 13 kJ/mol (17%) off on average for molecules in water, and order 49 of 53 clearly different pairs rightly, but its differences are about as far off as the measured ones are large. Against films' etch rates it's 27 kJ/mol (30%) off for Si, Ge and their compounds, and 44 (54%) too low for metals' oxides. It orders only 24 of 35 clear pairs of films rightly, and wrongly makes nitride faster than silica in dilute HF, and Ge slower than Si in H₂O₂.", "In our oxidations by peroxides, ωB97M-V is on average 14 kJ/mol (about 12% of the barrier) above CCSD(T) at 100 highest saddles whose O–O is over 1.7 Å, by up to 49, but on average level with it at 292 shorter ones. So a barrier with a long O–O is probably too high, and its choice between two mechanisms with unlike O–O lengths is unreliable.", "The products' complex is the lowest oxidised form that was found, which may lie further steps beyond the last saddle.", "The etchant's parts start together, and the cost of bringing them together from a dilute bath is left out."], "members": [{"member": "GeH₃–SiH₃", "note": "Oxidation in one step. Its zero leaves out the coming together of Cl⁻, H₃O⁺ and H₂O₂ from a dilute bath, whose free energy is +42 kJ/mol by ωB97M-V at 1 mol/L, from three waters round each. Its record lists a doubt.", "ωB97M-V": 136.9, "PBE0-D3(BJ)": 130.2, "LC-ωPBE-D3(BJ)": 152.9, "ωB97M-V in C-PCM": 143.3}, {"member": "GeH₂(SiH₃)–SiH₃", "note": "Oxidation in one step. Its zero leaves out the coming together of Cl⁻, H₃O⁺ and H₂O₂ from a dilute bath, whose free energy is +42 kJ/mol by ωB97M-V at 1 mol/L, from three waters round each. Its record lists a doubt.", "ωB97M-V": 131.9, "PBE0-D3(BJ)": 123.4, "LC-ωPBE-D3(BJ)": 147.9, "ωB97M-V in C-PCM": 139.0}, {"member": "GeH(SiH₃)₂–SiH₃", "note": "Oxidation in one step. Its zero leaves out the coming together of Cl⁻, H₃O⁺ and H₂O₂ from a dilute bath, whose free energy is +42 kJ/mol by ωB97M-V at 1 mol/L, from three waters round each. Its record lists a doubt.", "ωB97M-V": 139.3, "PBE0-D3(BJ)": 124.9, "r²SCAN-D4": 93.5, "LC-ωPBE-D3(BJ)": 159.2, "ωB97M-V in C-PCM": 151.5}, {"member": "Ge(SiH₃)₃–SiH₃", "note": "Oxidation in one step. Its zero leaves out the coming together of Cl⁻, H₃O⁺ and H₂O₂ from a dilute bath, whose free energy is +42 kJ/mol by ωB97M-V at 1 mol/L, from three waters round each.", "ωB97M-V": 137.1, "PBE0-D3(BJ)": 121.1, "r²SCAN-D4": 86.2, "LC-ωPBE-D3(BJ)": 160.4, "ωB97M-V in C-PCM": 139.1}]}, {"quantity": "the path's highest free energy above the separate reactants at 25 °C, in kJ/mol", "methods_and_checks": ["Each cluster is a free molecule, whose name gives the bond that breaks after a dash, or as atoms 1 and 2 of its SMILES, and one step's rate isn't a film's etch rate. The functionals' values are def2-TZVPD single points by PySCF 2.15.1, in SMD water unless another continuum is named, on B3LYP-D4's structures, which a learned potential proposed, and with B3LYP-D4's vibrations. Any CCSD(T) is Psi4 1.11's DLPNO, with MP2's correction to the basis limit and ωB97M-V's solvation. The separate reactants are the cluster alone, and the etchant with its waters, each at 1 mol/L but for water, which is pure. Every method's barrier is along the path whose top is the lowest found by ωB97M-V, though it may start from a minimum beside that path, and every method's highest free energy is on that same path, which needn't be the lowest by the other methods. These calculations missed their check against measurements. ωB97M-V's barriers are 13 kJ/mol (17%) off on average for molecules in water, and order 49 of 53 clearly different pairs rightly, but its differences are about as far off as the measured ones are large. Against films' etch rates it's 27 kJ/mol (30%) off for Si, Ge and their compounds, and 44 (54%) too low for metals' oxides. It orders only 24 of 35 clear pairs of films rightly, and wrongly makes nitride faster than silica in dilute HF, and Ge slower than Si in H₂O₂.", "In our oxidations by peroxides, ωB97M-V is on average 14 kJ/mol (about 12% of the barrier) above CCSD(T) at 100 highest saddles whose O–O is over 1.7 Å, by up to 49, but on average level with it at 292 shorter ones. So a barrier with a long O–O is probably too high, and its choice between two mechanisms with unlike O–O lengths is unreliable.", "The products' complex is the lowest oxidised form that was found, which may lie further steps beyond the last saddle.", "The etchant's parts start together, and the cost of bringing them together from a dilute bath is left out."], "members": [{"member": "GeH₃–SiH₃", "ωB97M-V": 136.9, "PBE0-D3(BJ)": 130.2, "LC-ωPBE-D3(BJ)": 152.9, "ωB97M-V in C-PCM": 143.3}, {"member": "GeH₂(SiH₃)–SiH₃", "ωB97M-V": 131.9, "PBE0-D3(BJ)": 123.4, "LC-ωPBE-D3(BJ)": 147.9, "ωB97M-V in C-PCM": 139.0}, {"member": "GeH(SiH₃)₂–SiH₃", "ωB97M-V": 139.3, "PBE0-D3(BJ)": 124.9, "r²SCAN-D4": 93.5, "LC-ωPBE-D3(BJ)": 159.2, "ωB97M-V in C-PCM": 151.5}, {"member": "Ge(SiH₃)₃–SiH₃", "ωB97M-V": 137.1, "PBE0-D3(BJ)": 121.1, "r²SCAN-D4": 86.2, "LC-ωPBE-D3(BJ)": 160.4, "ωB97M-V in C-PCM": 139.1}]}]}